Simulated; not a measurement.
{"property": "local vibrational modes of a defect", "host": "wurtzite ZnO", "formula": "ZnO", "defect": "N on a site of O paired with Na on a site of Zn", "symbol": "N_O–Na_Zn", "charge": "-1", "space_group_of_the_host": "P6_3mc", "series": ["Local modes of N on a site of O paired with another defect, in wurtzite ZnO", "Local modes of N_O–Na_Zn in wurtzite ZnO, by charge", "Local modes of N_O–Na_Zn(-1) across hosts"], "method": "Every value is calculated by DFT, and not measured, in the plane-wave PAW program VASP 6.6.1, and is in the meta-GGA r²SCAN unless it's under another method's name. The cell has 72 sites, on the lattice of r²SCAN in our DFT code, with one mean-value k-point, a cutoff of 500 eV and the PAW files N_GW_new, Na_pv, O_GW_new and Zn_GW. Its charge has a uniform background, and its forces no correction for that. Each run began with a rough one in PBEsol, from neutral atoms, whose mismatch in charge can set off a BRMIX warning there. The form and spin that it starts from were the lowest at this charge in HSE06, in a search of many sites, shapes and spins in our DFT code, on an earlier build, in which this charge is stable for some Fermi levels. That leaves out states whose carrier spreads into the host's bands. Such a search misses a lower form in about 4% of cases. r²SCAN relaxed that start, and moved the light atom (N#1) by ±0.02 Å along three axes. The other force constants began as the perfect supercell's in r²SCAN, with guessed springs for new bonds. Those that a local mode needs were then calculated, by further moves along it, until at least 95% of it lay along calculated moves. That analysis is by our own code. To compare methods, the screened hybrid HSE06 and the GGAs PBEsol and RPBE were each set to relax the defect in that cell, and to move it there along the highest of those modes, up to three (only the highest of a degenerate set), allowing for a small change in their shape. All keep that one lattice. Each method's own would change its values. There is no dispersion term, spin–orbit coupling, temperature or zero-point expansion of the lattice.", "lab_check": "For modes of heavier atoms, r²SCAN passed a check against 45 measured lines in semiconductors, with none in an oxide. It found no mode for one. Its harmonic values of the rest were 2.0% off on average and 9% at worst, and its changes between defects in one host were 8% off, with the right sign in 269 of the 270 that were over 3%. HSE06 was about 2% off, and PBEsol and RPBE 3 to 4% too low. Over both H and heavier atoms, 45 isotope shifts were 4.6% off. Most of the measured lines were read in abstracts, reviews and tables, and no mode in a gap of the host's bands was among them.", "known_error": "In 95 defects in oxides, nitrides and other crystals with wide gaps, a cell of about twice this size changed local modes by 0.5% on average and 2.6% at most, but for one that relaxed otherwise. A 2×2×2 k-mesh changed those of about 120 defects by 0.2% on average and 3% at most. Harder PAW files at 950 eV changed 115 defects' modes by 0.5% on average and 7% at most. Moving every atom changed three defects' by at most 0.2%. A mode near a band's edge can count as local in one cell and not in another, and one can be missed if it's weakly localised, above all in a gap, or if it lies mostly on a displaced neighbour. Under 1,000 cm⁻¹ HSE06's values, which come from its forces, are now and then rough. ", "definitions": "A local mode here lies outside the perfect crystal's phonon bands (over 1% above their top, or in a gap and 2.5% clear of them), and has at least 30% of its kinetic energy on the light atoms and their neighbours. The defect's other atoms may have modes of their own, which are given apart, and only where they were calculated and lie over 2% above the bands. The point group is that of the atoms within about 3 Å of the defect, to 0.05 Å. Modes that it makes degenerate are given as one, at their mean, since the cell's shape and its k-points can split them, and can lower the point group too. Wavenumbers are harmonic unless they're called anharmonic, and are for each element's commonest isotope. Whether a mode shows in infrared absorption or Raman scattering isn't calculated. A light atom's force constants and own wavenumbers are with every other atom held, along its three principal axes, and aren't lines of a spectrum. Its quartiles are those of the wavenumbers among which its kinetic energy along that axis is shared once all atoms move. Inside the host's bands these are rough, since they rest mostly on the perfect crystal's force constants, and are no sharp lines. A small v is a vacancy.", "structure_in_r²SCAN": {"shape": "One N lies on a 4-fold site of O, with 3 Zn at 1.92 Å and 1 Na at 2.28 Å. One Na lies on a 4-fold site of Zn, with 3 O at 2.16 to 2.17 Å and 1 N at 2.28 Å. Those two atoms are 2.28 Å apart.", "point_group": "C3v", "atoms_Å": {"N#1": "0.000 0.000 0.000", "Zn#2": "0.003 -1.890 0.341", "Zn#3": "1.639 0.943 0.338", "Zn#4": "-1.633 0.952 0.341", "Na#5": "-0.003 -0.008 -2.278", "O#6": "-1.631 0.947 2.346", "O#7": "1.639 0.935 2.343", "O#8": "0.001 -1.896 2.349"}, "largest_force_left_eV/Å": 0.007}, "electrons_in_r²SCAN": {"net_spin_μB": 1, "moments_in_the_atoms'_spheres_μB": {"N#1": 0.6}, "least_gap_within_one_spin_at_the_k_point_eV": 1.46, "energies_of_other_net_spins_above_it_unrelaxed_eV": {"3 μB": 2.23}}, "top_of_the_host's_phonon_bands_in_r²SCAN": "584 cm⁻¹, from the force constants of a perfect cell of 140 sites. Those lack the long-range field of the longest longitudinal optical waves, which may lie higher, or in a gap. Without that field a gap among the optical bands can also close, and a mode in it then isn't listed.", "local_modes": [{"r²SCAN_wavenumber_cm⁻¹": 624, "degeneracy": 2, "split_in_this_cell_into_cm⁻¹": [624, 623], "lies": "7% above the host's phonon bands", "shares_of_its_kinetic_energy": {"N#1": 0.83, "Zn#2": 0.03, "Zn#3": 0.03, "Zn#4": 0.03}, "isotopes_in_r²SCAN": [{"change": "¹⁵N in place of ¹⁴N at N#1", "wavenumber_cm⁻¹": 606, "shift_cm⁻¹": -17.1}], "by_method_cm⁻¹": {"r²SCAN": 624, "HSE06": 627, "PBEsol": 617, "RPBE": 629}, "methods'_range_as_%_of_their_mean": 1.8}, {"r²SCAN_wavenumber_cm⁻¹": 367, "degeneracy": 1, "lies": "in the gap between the host's phonon bands, from 269 to 379 cm⁻¹", "shares_of_its_kinetic_energy": {"N#1": 0.33, "O#8": 0.08, "O#6": 0.07, "O#7": 0.07, "Na#5": 0.06, "Zn#2": 0.03, "Zn#4": 0.03, "Zn#3": 0.03}, "moves_for_a_longest_of_1": {"N#1": "0.00 0.00 1.00", "Zn#2": "0.00 0.06 -0.13", "Zn#3": "-0.05 -0.03 -0.12", "Zn#4": "0.06 -0.03 -0.13", "Na#5": "0.00 -0.01 -0.32", "O#6": "-0.02 0.03 0.43", "O#7": "0.00 0.01 0.43", "O#8": "0.00 -0.01 0.46"}, "changes_of_bonds_with_those_moves": {"N#1–Zn#3": -0.25, "N#1–Zn#2": -0.26, "N#1–Zn#4": -0.26, "N#1–Na#5": 1.32}, "direction_of_N#1's_move": "0° from the c axis", "isotopes_in_r²SCAN": [{"change": "¹⁵N in place of ¹⁴N at N#1", "wavenumber_cm⁻¹": 362, "shift_cm⁻¹": -4.7}], "by_method_cm⁻¹": {"r²SCAN": 367, "HSE06": 369, "PBEsol": 352, "RPBE": 374}, "methods'_range_as_%_of_their_mean": 5.9}], "light_atoms_in_r²SCAN": [{"atom": "N#1", "neighbours_Å": {"Zn#3": 1.92, "Zn#2": 1.921, "Zn#4": 1.921, "Na#5": 2.278}, "principal_axes": [{"axis": "0.46 -0.89 0.00", "force_constant_eV/Å²": 17.7, "own_wavenumber_cm⁻¹": 586, "quartiles_cm⁻¹": [620, 620, 620]}, {"axis": "-0.89 -0.46 0.00", "force_constant_eV/Å²": 17.6, "own_wavenumber_cm⁻¹": 585, "quartiles_cm⁻¹": [620, 620, 620]}, {"axis": "0.00 0.00 1.00", "force_constant_eV/Å²": 7.59, "own_wavenumber_cm⁻¹": 384, "quartiles_cm⁻¹": [370, 390, 420]}]}], "bonds_by_method_Å": {"mean from N#1 to Zn#3, Zn#2 and Zn#4": {"r²SCAN": 1.921, "HSE06": 1.929, "PBEsol": 1.906, "RPBE": 1.911}}, "host_crystal": {"primitive_cell_Å": ["3.2354 0.0000 0.0000", "-1.6177 2.8020 0.0000", "0.0000 0.0000 5.2115"], "supercell_matrices": {"72 sites": [[-1, -3, -1], [1, 3, -1], [3, 0, -1]]}}, "run_times": ["r²SCAN relaxation, force constants and local modes, in VASP, in the small cell (72 atoms): 5,741 s on 16 vCPUs (AMD EPYC).", "HSE06 relaxation and displacements, in VASP, in the small cell (72 atoms): 3,693 s on 32 vCPUs (Intel Xeon).", "PBEsol relaxation and displacements, in VASP, in the small cell (72 atoms): 575 s on 16 vCPUs (AMD EPYC).", "RPBE relaxation and displacements, in VASP, in the small cell (72 atoms): 722 s on 16 vCPUs (AMD EPYC).", "r²SCAN single point at another spin, in VASP, in the small cell (72 atoms): 320 s on 16 vCPUs (Intel Xeon)."]}